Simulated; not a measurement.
{"material": "amorphous Si₅₆Al₄₄ oxide", "family": "silicate, aluminate and oxynitride glasses", "design": {"Al": 44, "Mg": 0, "Sr": 0, "La": 0, "Y": 0, "Sc": 0, "Ta": 0, "Ti": 0, "nitrogen": 0}, "nominal_atomic_percent": {"Si": 20.14, "Al": 15.83, "O": 64.03}, "method": "One small cell of this glass, which a learned potential quenched from the melt. r²SCAN in the DFT code relaxed the atoms without spin, in a cell whose volume the potential had set, and HSE06 was run on the result. A gap lies between a cell's highest filled and lowest empty levels at Γ, so tail and defect states count. The formation energy is from the elements' crystals and O₂ and N₂ molecules, with no correction. The quench is many orders of magnitude faster than any real melt's, and the glass has no hydrogen or pores, so a deposited film may be denser or lighter. This composition may crystallise or unmix when it is really melted.", "check_against_measurements": "None of these values has been checked against measurements.", "atoms_in_the_cell": {"Al": 12, "O": 50, "Si": 16}, "shows_crystalline_order": false, "formation_energy_ev_per_atom": -2.962, "r2scan_gap_ev": 4.833, "hse06_gap_ev": 5.958, "relaxation": {"converged": true, "steps": 6, "energy_change_ev": -0.085, "largest_force_left_ev_per_angstrom": 0.029}, "structure_from_the_learned_potential": {"cubic_cell_side_angstrom": 10.253, "positions_angstrom": {"Al": [[4.12, 1.288, 4.406], [0.412, 5.791, 6.365], [2.965, 8.673, 5.145], [1.779, 3.593, 4.31], [9.958, 0.352, 7.681], [0.436, 6.701, 1.665], [8.617, 5.5, 0.784], [3.784, 4.143, 1.794], [7.033, 6.454, 8.542], [2.446, 1.972, 6.755], [4.118, 4.386, 7.819], [4.484, 9.928, 7.004]], "O": [[4.191, 9.968, 5.206], [7.394, 4.465, 1.303], [2.636, 2.214, 5.01], [9.279, 6.231, 5.506], [4.225, 5.594, 0.935], [6.003, 9.912, 7.774], [2.119, 9.955, 1.03], [2.277, 3.422, 1.312], [3.544, 0.986, 7.507], [5.3, 3.01, 1.384], [9.742, 9.907, 6.11], [3.759, 0.955, 2.76], [7.186, 4.508, 5.558], [10.151, 4.468, 7.345], [8.413, 0.693, 8.321], [5.49, 2.212, 4.978], [6.382, 1.872, 9.371], [4.653, 4.374, 6.166], [2.389, 3.643, 7.472], [0.643, 9.905, 8.958], [5.712, 7.446, 9.901], [8.977, 6.606, 2.187], [7.181, 6.844, 4.21], [3.476, 7.133, 4.551], [3.548, 6.115, 8.534], [4.117, 1.053, 0.153], [4.208, 3.414, 9.264], [1.659, 6.558, 2.791], [0.706, 1.862, 7.243], [9.107, 8.648, 3.772], [0.458, 7.997, 0.59], [8.335, 6.289, 9.58], [5.769, 4.21, 3.479], [0.137, 3.304, 3.905], [1.424, 9.22, 4.568], [7.836, 2.504, 2.955], [1.344, 6.932, 7.28], [6.909, 9.737, 10.205], [2.589, 8.239, 9.391], [1.623, 5.219, 5.141], [5.736, 5.269, 8.785], [0.123, 5.02, 0.948], [3.137, 4.524, 3.442], [6.988, 8.195, 2.02], [7.096, 6.821, 6.888], [9.802, 0.788, 3.684], [10.038, 2.427, 1.548], [0.639, 3.118, 9.523], [4.652, 9.105, 1.375], [3.461, 8.395, 6.944]], "Si": [[0.81, 3.368, 7.976], [3.629, 0.142, 1.392], [6.949, 0.412, 8.843], [7.692, 6.085, 5.58], [2.641, 7.448, 8.011], [8.059, 7.627, 3.112], [5.766, 3.812, 5.12], [6.688, 3.501, 2.333], [6.079, 8.664, 0.79], [1.364, 9.087, 10.115], [0.768, 3.477, 0.819], [4.725, 6.098, 9.781], [9.488, 2.24, 3.075], [2.54, 6.006, 3.974], [10.108, 9.689, 4.571], [5.017, 2.32, 10.067]]}}, "structure_relaxed_by_dft": {"cubic_cell_side_angstrom": 10.253, "positions_angstrom": {"Al": [[4.127, 1.282, 4.4], [0.408, 5.775, 6.384], [2.966, 8.666, 5.135], [1.759, 3.556, 4.287], [9.948, 0.331, 7.684], [0.453, 6.709, 1.684], [8.606, 5.53, 0.772], [3.779, 4.155, 1.8], [7.072, 6.397, 8.518], [2.429, 1.955, 6.748], [4.081, 4.381, 7.812], [4.506, 9.937, 6.987]], "O": [[4.198, 9.956, 5.188], [7.378, 4.5, 1.298], [2.62, 2.189, 5.005], [9.288, 6.233, 5.51], [4.178, 5.607, 0.921], [6.016, 9.922, 7.769], [2.119, 9.972, 1.018], [2.25, 3.431, 1.381], [3.549, 0.989, 7.486], [5.294, 3.031, 1.37], [9.755, 9.899, 6.107], [3.75, 0.994, 2.748], [7.201, 4.488, 5.531], [10.132, 4.483, 7.407], [8.421, 0.694, 8.362], [5.484, 2.219, 4.973], [6.366, 1.903, 9.321], [4.682, 4.374, 6.183], [2.379, 3.634, 7.449], [0.681, 9.874, 8.922], [5.709, 7.448, 9.933], [8.984, 6.617, 2.181], [7.189, 6.822, 4.195], [3.469, 7.095, 4.61], [3.581, 6.115, 8.522], [4.138, 1.051, 0.144], [4.16, 3.423, 9.277], [1.645, 6.557, 2.843], [0.694, 1.87, 7.258], [9.116, 8.64, 3.778], [0.478, 7.994, 0.59], [8.371, 6.319, 9.56], [5.76, 4.226, 3.47], [0.115, 3.312, 3.865], [1.429, 9.214, 4.543], [7.818, 2.519, 2.947], [1.368, 6.916, 7.277], [6.873, 9.768, 10.22], [2.62, 8.221, 9.408], [1.606, 5.17, 5.149], [5.767, 5.248, 8.832], [0.115, 5.029, 0.935], [3.142, 4.52, 3.461], [6.993, 8.203, 2.025], [7.088, 6.78, 6.873], [9.81, 0.794, 3.673], [9.996, 2.422, 1.515], [0.708, 3.108, 9.535], [4.638, 9.124, 1.413], [3.447, 8.425, 6.951]], "Si": [[0.811, 3.368, 7.986], [3.626, 0.161, 1.386], [6.945, 0.427, 8.849], [7.701, 6.068, 5.562], [2.657, 7.45, 8.01], [8.062, 7.633, 3.107], [5.77, 3.809, 5.116], [6.684, 3.524, 2.322], [6.062, 8.678, 0.805], [1.388, 9.082, 10.108], [0.754, 3.483, 0.834], [4.754, 6.1, 9.791], [9.469, 2.234, 3.049], [2.53, 5.983, 4.013], [10.115, 9.693, 4.564], [5.011, 2.335, 10.048]]}}, "run_times": ["a learned potential's quench at 7 K/ps in LAMMPS, 4 melts to a run, 4 runs (403 atoms): 2,840 to 6,034 s each on 4 vCPUs (AMD EPYC).", "a learned potential's quench of 6 small cells in LAMMPS (78 atoms): 339 s on 4 vCPUs (AMD EPYC).", "r²SCAN relaxation, 6 runs (78 to 83 atoms): 28 to 76 s each on 16 vCPUs (Intel Xeon).", "r²SCAN single point, 6 runs (78 to 83 atoms): 7 to 27 s each on 16 vCPUs (Intel Xeon).", "HSE06 single point, 6 runs (78 to 83 atoms): 21 to 41 s each on 16 vCPUs (Intel Xeon)."]}